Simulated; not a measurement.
{"material": "I4₁md NbP(001) on F-43m GaAs(110)", "family": "metals on semiconductors and insulators", "design": {"substrate": "GaAs", "film": "NbP", "fit": 1}, "method": "One abrupt interface between two stoichiometric slabs in vacuum, at 0 K, with the film strained to the substrate. The bulk runs that line the slabs up are on that build too, but HSE06's edges are from an earlier one, and keep the places that they have there against the middle of r²SCAN+rVV10's gap. Indices are on the axes of each space group's standard setting. Each crystal was relaxed beforehand in r²SCAN+rVV10 in VASP. The learned potential PET-MAD ranked its faces and endings, and with D3 chose the arrangement, and but for magnetic metals and some other magnets set the film's thinning and inner displacements and each slab's far face, which DFT holds as they are. On earlier builds of our DFT code (PAW, 480 eV, dipole correction), r²SCAN+rVV10 first relaxed up to 6 Å on each side of the interface, and the same atoms of each slab alone, for up to three pairs of endings. The reported pair is the one that then had the highest work of separation less the cost of its two cuts, which is the potential's less what the bare slabs gain in DFT. The (001) of NbP is cut with its metal outermost. Wherever its bare slab's outer plane isn't yet wholly of P, the method starts that slab again with its outer bilayer slid and turned over, so that each Nb lies over an atom of P in the next bilayer, and each P over one of Nb. The film is then joined to the substrate again. PET-MAD, with D3, tries 48 placings of the two relaxed slabs as rigid bodies, and r²SCAN+rVV10 relaxes the best. That cell ends 0.66 J/m² above the first, so the first is reported. In the reported joined cell, NbP's outer plane is still wholly of Nb. The other bare slab is the search's own, and may not be its lowest. Band edges are those of the unstrained bulk crystals in HSE06, plus any spin–orbit shift, lined up by the atoms' potentials in each slab's middle, and followed to the interface along any field there. The spin–orbit shifts of GaAs are from r²SCAN in VASP.", "check_against_measurements": {"summary": "The barriers were compared with published measurements on 249 pairs, whatever face was measured and with a pair's two barriers related by its measured gap, and were 0.45 eV off for electrons and 0.53 for holes (root mean square), with the largest misses on wide gaps. Their differences between two substrates under one metal beat predicting none, though for electrons only narrowly without the gaps of over 5 eV, but those between two metals on one substrate didn't: they were 0.44 eV off against 0.38, though 70% of those measured at 0.2 eV or more had the right sign. The works were compared with those of 62 pairs, mostly from liquid drops on ceramics or glass and then raised by 28% (the median by which the solid metals' calculated surface energies exceed their liquids' measured surface tensions), and were 0.76 J/m² too high on average, most of all on nitrides, SiC and diamond, and their differences were worse than predicting none (1.04 against 0.54 J/m²). The dipole is unchecked. Where two metals' barriers were calculated to differ by 0.65 eV or more, the measured difference was typically a third of that, so a ranking of metals is the calculation's, and may not hold in real contacts. The 25 electron barriers that were calculated at 0.6 eV or less, with 1.5 eV or more for holes, were 0.5 eV too low on average. About a fifth of the library was added after this comparison: most of its magnets, ordered alloys and semimetals, every crystal of over 24 atoms, and those with Pr, Nd or a noble gas. Eleven electron barriers with those metals, seven of them Cr's, were then 0.77 eV off, or 0.43 without Cr on BN, which was 2.2 eV too low. Three more were stopped unfinished.", "properties": {"electron barrier": {"bar": "missed, with an error in a change of substrate of 0.63 eV, against a bar of 0.40 and 1.31 for predicting no change", "least_change_taken_as_resolved": "0.65 eV"}, "hole barrier": {"bar": "missed, with an error in a change of substrate of 0.80 eV, against a bar of 0.40 and 1.71 for predicting no change", "least_change_taken_as_resolved": "0.8 eV"}}, "failed": {"a barrier's change between two metals on one substrate": "an error of 0.44 eV, against a bar of 0.40 and 0.38 for predicting no change", "work of separation": "an error in a change of 1.04 J/m², against a bar of 0.45 and 0.54 for predicting no change"}}, "known_limit": "Against measurements of liquid metals on crystals with a gap, this method's works of separation did worse than predicting no change. They are those of ideal, clean faces, and can be many times the measured ones, above all on diamond, SiC and nitrides. Our DFT code often warns that a k-mesh, which is shifted off Γ, lacks the crystal's symmetry. For 107 bulk crystals with that warning, the HSE06 gaps were within 0.1 eV of VASP's. Its effect on the slabs is untested.", "warnings": ["Nothing tests how far the two crystals would react in time, or whether this interface could be grown. Other faces, endings or oxygen contents can give very different values."], "caution": "Some of these results are doubtful; see the notes after them.", "substrate": {"formula": "GaAs", "space_group": "F-43m", "lattice_lengths_A": [5.65, 5.65, 5.65], "face": "(110)", "cells_in_the_ending": 1, "outer_planes_before_relaxing": "GaAs, GaAs at 2.0 Å", "on_the_relaxed_bare_face": "each element's outermost atom lies at a depth of 0.0 Å for As and 0.7 Å for Ga", "hse06_gap_eV": 1.31, "r2scan_rvv10_gap_without_spin_orbit_coupling_eV": 1.02, "spin_orbit_coupling_included": true, "bare_ionisation_energy_eV": 5.16, "bare_electron_affinity_eV": 3.86}, "film": {"formula": "NbP", "space_group": "I4_1md", "lattice_lengths_A": [3.334, 3.334, 11.399], "face": "(001)", "cells_in_the_ending": 1, "outer_planes_before_relaxing": "Nb, P at 0.9 Å, Nb at 2.8 Å", "on_the_relaxed_bare_face": "each element's outermost atom lies at a depth of 0.0 Å for P and 0.8 Å for Nb", "note": "The lattice lengths are the unstrained crystal's, and the bare levels the strained film's.", "bare_work_function_eV": 4.57}, "fit": "6 cells of NbP(001) on 3 of GaAs(110), with [010] along [1-1-2], in 67.7 Å² and 132 atoms; the film is strained by +3.8% and −2.2% in the plane and −0.6% along its normal", "values": {"electron_barrier_eV": 0.92, "hole_barrier_eV": 0.39, "work_of_separation_J_per_m2": 1.29, "shortest_distance_across_A": 2.59, "interface_dipole_eV": -0.21}, "standard_errors": {}, "definitions": {"electron_barrier_eV": "The substrate's conduction edge less the Fermi level.", "hole_barrier_eV": "The Fermi level less the substrate's valence edge.", "work_of_separation_J_per_m2": "The energy to part the interface into two relaxed slabs, with the film still strained.", "shortest_distance_across_A": "The shortest distance between an atom of the substrate and one of the film.", "interface_dipole_eV": "How far joining raises the film's levels against the substrate's, from where a common vacuum level puts them."}, "search": ["the learned potential PET-MAD, with D3's dispersion, relaxed 32 placings, and has a work of separation of 2.61 J/m² for this one, against its own bare slabs", "GaAs ends, before relaxing and in one cell of its face, in GaAs, GaAs at 2.0 Å", "NbP ends, before relaxing and in one cell of its face, in Nb, P at 0.9 Å, Nb at 2.8 Å"], "other_endings": [], "bonding": "shortest distance across 2.59 Å (Nb–As, the film's atom first); contacts within 1.17 times their covalent radii and 0.7 Å of both atoms' shortest: Nb–As 11.8 per nm² at 2.59–2.89 Å, Nb–Ga 13.3 per nm² at 2.65–3.19 Å", "structure": {"cell_A": [[3.995, 5.65, 0.0], [-7.99, 5.65, 0.0], [0.0, 0.0, 50.4]], "symbols": "Ga As Ga As Ga As Ga As Ga As Ga As Ga As Ga As Ga As Ga As Ga As Ga As Ga As Ga As Ga As Ga As Ga As Ga As Ga As Ga As Ga As Ga As Ga As Ga As Ga As Ga As Ga As Ga As Ga As Ga As Ga As Ga As Ga As Ga As Ga As Ga As P Nb P Nb P Nb P Nb P Nb P Nb P Nb P Nb P Nb P Nb P Nb P Nb P Nb P Nb P Nb P Nb P Nb P Nb P Nb P Nb P Nb P Nb P Nb P Nb P Nb P Nb P Nb P Nb P Nb P Nb", "substrate_atoms": 72, "positions_from_the_learned_potential_A": [[-2.0, 8.07, 7.6], [-4.0, 6.88, 6.93], [-4.0, 5.66, 9.09], [-6.0, 4.25, 9.19], [-2.0, 8.46, 11.18], [-4.0, 7.04, 11.15], [-3.99, 5.65, 13.17], [-5.99, 4.24, 13.17], [-2.0, 8.47, 15.16], [-3.99, 7.06, 15.16], [-3.99, 5.65, 17.16], [-5.99, 4.24, 17.16], [-2.0, 8.47, 19.16], [-3.99, 7.06, 19.16], [-3.99, 5.65, 21.16], [-5.99, 4.24, 21.16], [-2.0, 8.47, 23.15], [-3.99, 7.06, 23.15], [-4.03, 5.6, 25.11], [-2.04, 9.85, 25.16], [-2.05, 8.31, 27.05], [-4.08, 6.95, 27.11], [-4.42, 5.65, 29.15], [-1.9, 9.33, 29.22], [-6.0, 8.07, 7.6], [-0.01, 1.23, 6.93], [-0.0, 0.01, 9.09], [1.99, 4.25, 9.19], [-5.99, 8.46, 11.18], [-0.0, 1.39, 11.15], [-7.99, 5.65, 13.17], [2.0, 4.24, 13.17], [2.0, 2.82, 15.16], [0.0, 1.41, 15.16], [0.0, 0.0, 17.16], [2.0, 4.24, 17.16], [2.0, 2.82, 19.16], [0.0, 1.41, 19.16], [-7.99, 5.65, 21.16], [2.0, 4.24, 21.16], [2.0, 2.82, 23.15], [0.0, 1.41, 23.15], [0.01, 0.03, 25.18], [2.02, 4.25, 25.16], [2.02, 2.88, 27.18], [0.02, 1.45, 27.2], [0.16, 0.9, 29.6], [2.15, 3.75, 29.56], [-2.0, 2.42, 7.6], [-0.01, 6.88, 6.93], [-0.0, 5.66, 9.09], [-2.0, 4.25, 9.19], [-2.0, 2.81, 11.18], [-0.0, 7.04, 11.15], [0.0, 5.65, 13.17], [-2.0, 4.24, 13.17], [-2.0, 2.82, 15.16], [0.0, 7.06, 15.16], [0.0, 5.65, 17.16], [-2.0, 4.24, 17.16], [-2.0, 2.82, 19.16], [0.0, 7.06, 19.16], [0.0, 5.65, 21.16], [-2.0, 4.24, 21.16], [-2.0, 2.82, 23.15], [0.0, 7.06, 23.15], [0.03, 5.64, 25.13], [-1.99, 4.27, 25.13], [-1.97, 2.87, 27.12], [0.05, 7.08, 27.07], [-0.22, 6.22, 29.33], [-1.75, 4.27, 29.16], [0.13, 0.96, 43.47], [-5.53, 7.08, 42.61], [3.12, 5.2, 40.66], [-6.53, 5.67, 39.69], [1.79, 6.14, 37.82], [0.12, 0.97, 36.9], [-1.22, 1.92, 35.0], [1.11, 2.36, 34.09], [0.13, 0.98, 32.2], [-5.57, 7.18, 31.29], [-5.2, 4.73, 43.47], [-2.87, 5.2, 42.61], [-2.2, 8.97, 40.66], [-3.87, 3.79, 39.69], [-3.54, 9.91, 37.82], [-5.2, 4.73, 36.9], [-6.52, 5.66, 34.99], [-4.21, 6.17, 34.04], [-5.22, 4.78, 32.16], [-2.84, 5.21, 31.33], [-2.54, 2.85, 43.47], [-0.21, 3.32, 42.61], [0.46, 7.09, 40.66], [-1.21, 1.91, 39.69], [-0.88, 8.03, 37.82], [-2.54, 2.85, 36.9], [-3.88, 3.79, 34.97], [-1.54, 4.24, 34.03], [-2.54, 2.81, 32.11], [-0.16, 3.33, 31.2], [2.12, 3.79, 43.47], [-3.53, 9.91, 42.61], [1.12, 2.38, 40.66], [-4.54, 8.5, 39.69], [-0.21, 3.32, 37.82], [2.12, 3.79, 36.9], [0.77, 4.73, 34.99], [3.13, 5.23, 34.09], [2.11, 3.8, 32.32], [-3.61, 9.93, 31.22], [-3.2, 7.56, 43.47], [-0.87, 8.03, 42.61], [-4.2, 6.14, 40.66], [-1.87, 6.62, 39.69], [-5.54, 7.09, 37.82], [-3.21, 7.56, 36.9], [-4.53, 8.51, 34.99], [-2.22, 8.97, 34.02], [-3.22, 7.58, 32.13], [-0.9, 8.05, 31.31], [-0.54, 5.67, 43.47], [1.79, 6.14, 42.61], [-1.54, 4.26, 40.66], [0.79, 4.73, 39.69], [-2.87, 5.2, 37.82], [-0.54, 5.67, 36.9], [-1.87, 6.61, 34.97], [0.47, 7.08, 34.04], [-0.53, 5.66, 32.18], [1.82, 6.05, 31.28]], "relaxed_positions_A": [[-2.0, 8.07, 7.6], [-4.0, 6.88, 6.93], [-4.0, 5.66, 9.09], [-6.0, 4.25, 9.19], [-2.0, 8.46, 11.18], [-4.0, 7.04, 11.15], [-3.99, 5.65, 13.17], [-5.99, 4.24, 13.17], [-2.0, 8.47, 15.16], [-3.99, 7.06, 15.16], [-3.99, 5.65, 17.16], [-5.99, 4.24, 17.16], [-2.0, 8.47, 19.16], [-3.99, 7.06, 19.16], [-3.99, 5.65, 21.16], [-5.99, 4.24, 21.16], [-2.0, 8.47, 23.15], [-3.99, 7.06, 23.15], [-4.05, 5.6, 25.11], [-2.05, 9.84, 25.15], [-2.08, 8.29, 27.05], [-4.11, 6.93, 27.11], [-4.64, 5.72, 29.21], [-1.96, 9.28, 29.22], [-6.0, 8.07, 7.6], [-0.01, 1.23, 6.93], [-0.0, 0.01, 9.09], [1.99, 4.25, 9.19], [-5.99, 8.46, 11.18], [-0.0, 1.39, 11.15], [-7.99, 5.65, 13.17], [2.0, 4.24, 13.17], [2.0, 2.82, 15.16], [0.0, 1.41, 15.16], [0.0, 0.0, 17.16], [2.0, 4.24, 17.16], [2.0, 2.82, 19.16], [0.0, 1.41, 19.16], [-7.99, 5.65, 21.16], [2.0, 4.24, 21.16], [2.0, 2.82, 23.15], [0.0, 1.41, 23.15], [0.01, 0.02, 25.17], [2.02, 4.26, 25.16], [2.03, 2.91, 27.19], [0.03, 1.47, 27.16], [0.26, 1.03, 29.56], [2.19, 3.78, 29.61], [-2.0, 2.42, 7.6], [-0.01, 6.88, 6.93], [-0.0, 5.66, 9.09], [-2.0, 4.25, 9.19], [-2.0, 2.81, 11.18], [-0.0, 7.04, 11.15], [0.0, 5.65, 13.17], [-2.0, 4.24, 13.17], [-2.0, 2.82, 15.16], [0.0, 7.06, 15.16], [0.0, 5.65, 17.16], [-2.0, 4.24, 17.16], [-2.0, 2.82, 19.16], [0.0, 7.06, 19.16], [0.0, 5.65, 21.16], [-2.0, 4.24, 21.16], [-2.0, 2.82, 23.15], [0.0, 7.06, 23.15], [0.02, 5.62, 25.12], [-2.01, 4.26, 25.13], [-1.97, 2.86, 27.12], [0.04, 7.05, 27.07], [-0.51, 6.3, 29.33], [-1.73, 4.14, 29.22], [0.16, 1.01, 43.52], [-5.5, 7.13, 42.67], [3.15, 5.25, 40.71], [-6.5, 5.72, 39.75], [1.82, 6.19, 37.88], [0.15, 1.02, 36.96], [-1.19, 1.97, 35.04], [1.14, 2.42, 34.13], [0.15, 1.01, 32.29], [-5.56, 7.23, 31.32], [-5.17, 4.78, 43.52], [-2.84, 5.25, 42.67], [-2.17, 9.02, 40.71], [-3.84, 3.84, 39.75], [-3.51, 9.96, 37.88], [-5.18, 4.78, 36.96], [-6.49, 5.72, 35.04], [-4.18, 6.19, 34.07], [-5.16, 4.82, 32.16], [-2.79, 5.28, 31.3], [-2.51, 2.9, 43.52], [-0.18, 3.37, 42.67], [0.49, 7.14, 40.71], [-1.18, 1.96, 39.75], [-0.85, 8.08, 37.88], [-2.51, 2.9, 36.96], [-3.84, 3.84, 35.01], [-1.51, 4.3, 34.06], [-2.51, 2.86, 32.16], [-0.15, 3.34, 31.25], [2.15, 3.84, 43.52], [-3.5, 9.96, 42.67], [1.15, 2.43, 40.71], [-4.51, 8.55, 39.75], [-0.18, 3.37, 37.88], [2.15, 3.84, 36.96], [0.81, 4.79, 35.05], [3.15, 5.26, 34.14], [2.15, 3.87, 32.33], [-3.57, 9.99, 31.24], [-3.17, 7.61, 43.52], [-0.84, 8.08, 42.67], [-4.17, 6.2, 40.71], [-1.84, 6.67, 39.75], [-5.51, 7.14, 37.88], [-3.18, 7.61, 36.96], [-4.5, 8.54, 35.04], [-2.18, 9.04, 34.05], [-3.19, 7.63, 32.18], [-0.85, 8.07, 31.27], [-0.51, 5.72, 43.52], [1.82, 6.19, 42.67], [-1.51, 4.31, 40.71], [0.82, 4.78, 39.75], [-2.84, 5.25, 37.88], [-0.51, 5.72, 36.96], [-1.85, 6.67, 35.01], [0.49, 7.12, 34.07], [-0.47, 5.7, 32.19], [1.88, 6.12, 31.26]], "largest_force_eV_per_A": 0.078}, "notes_on_the_results": {"warnings": ["The crystals have begun to react or mix, and the values include that. These atoms have lost at least half of their shortest bonds to their own crystal, and are bonded to the other: 1 Ga of GaAs (from As to Nb) and 1 As of GaAs (from Ga to Nb).", "Alone, the slab of NbP has rearranged, moving an atom of Nb by 2.0 Å. Its bare levels are that slab's, and the work is measured against it.", "The new slab is one more start, and not a search of the face's reconstructions, and the second joined cell is one more placing. A lower joined cell would have a higher work, and could have another line-up and dipole. The comparison with measurements had each search's own bare slabs and joined cell, so it doesn't test a work that is found this way."]}, "run_times": ["structure search with the learned potential PET-MAD and D3 (132 atoms): 165 s on 16 vCPUs (Intel Xeon).", "r²SCAN+rVV10 potentials and edges of a bulk crystal in our DFT code (2 atoms): 9 s on 16 vCPUs (Intel Xeon).", "HSE06 band edges of a bulk crystal in our DFT code (2 atoms): 11 s on 16 vCPUs (Intel Xeon).", "r²SCAN+rVV10 relaxation of a slab in our DFT code, 3 runs (60 to 132 atoms): 36 to 234 s each on 16 vCPUs (AMD EPYC).", "r²SCAN+rVV10 single point of a slab in our DFT code (132 atoms): 162 s on 60 vCPUs (AMD EPYC).", "r²SCAN+rVV10 single point of a slab in our DFT code, 2 runs (60 to 72 atoms): 42 to 166 s each on 16 vCPUs (AMD EPYC).", "r²SCAN+rVV10 single point of a slab in our DFT code, 3 runs (72 to 132 atoms): 75 to 473 s each on 16 vCPUs (AMD EPYC, Intel Xeon).", "r²SCAN+rVV10 single point of a slab in our DFT code, 2 runs (60 atoms): 36 to 48 s each on 8 vCPUs (AMD EPYC).", "potentials and band edges of a bulk crystal in our DFT code, in r²SCAN+rVV10 (2 atoms): 9 s on 16 vCPUs (Intel Xeon).", "r²SCAN+rVV10 relaxation of a slab in our DFT code (60 atoms): 68 s on 8 vCPUs (AMD EPYC).", "search of a film's placings with the learned potential PET-MAD and D3 (132 atoms): 86 s on 16 vCPUs (AMD EPYC).", "r²SCAN+rVV10 relaxation of a slab in our DFT code (132 atoms): 1,320 s on 16 vCPUs (Intel Xeon).", "HSE06 band edges of GaAs, at listed points and over the zone, in our DFT code (2 atoms): 12 s on 16 vCPUs (AMD EPYC)."]}